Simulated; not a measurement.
{"series": "Thermal ALD from Ti(N(CH3)2)4 and AlH(CH3)2", "what_changes": "the film or its face", "about": "These values are gathered from the members' own records, and the series may have further members that aren't given here. A pair of members is compared in the methods that have both. The methods disagree on it if two put it in opposite orders, each by more than any stated margin, and it's otherwise too close to tell if one is within that margin. Signs are counted likewise. A percentage is null where the mean size is within the margin. Agreement between methods doesn't show that they're right.", "quantities": [{"quantity": "the lowest temperature at which one dose of the precursor by itself leaves a C atom a nm² in broken ligands, in K", "methods_and_checks": ["Our own mean-field simulations of thermal ALD on one face of the film, every 25 °C from 50 to 650 °C, with rate constants from plane-wave DFT: rev-vdW-DF2's structures and vibrations, and each functional's single points. Doses are 10 Pa of the precursor for 2 s and 100 Pa of each co-reactant for 10 s. optB88-vdW is close kin to rev-vdW-DF2, and RPBE has no dispersion, which can give a molecule a false barrier to landing. The model has only the film's own surface and buries free carbon only where a quantity says so, so it can miss the decomposition that ends a real window. It assumes that by-products never return, so that an uphill cycle can run, that a dose of Si or B limits itself, and that just one layer of a compound film can react in a cycle, and mixes freely. It also assumes that H and a co-reactant's own species don't crowd the precursor's, though in DFT's layers they do. Many windows rest on that, so a note gives rev-vdW-DF2's value with shared crowding where it differs. Each cycle has its own list of steps, whose choice can change a carbon-bearing precursor's growth hundreds of times, and decide whether there is any. A full layer can jam, since a step's products need their whole size in it, which can give a false lack of growth. Growth can be very sensitive to those sizes: making one residue 7% smaller cut one cycle's a hundredfold, and giving fragments that differ only in H their own sizes, in place of one, moved some onsets by over 200 K, in several functionals alike. Growth counts as the film's where it's near its composition, the precursor doesn't go on depositing with its residues, and no one foreign solid stays favoured, with over one atom a nm² of its foreign elements on the face, through all the doses (in unlimited growth, the precursor's) of the last cycle, or of most of the last ones where they swing. One usually is after some dose, so a real film may be impure. Growth doesn't count as self-limited where a longer dose of the precursor, or of a co-reactant with Al or Zn, was found to raise the deposit steeply, to several layers. All four functionals put every checked deposition from a halide, a carbonyl or RuO4 too far uphill, by about half of its enthalpy's mean size, so a lack of growth, or etching, may be false even where they agree. This model missed our pass mark against published processes (70% of each outcome right, and temperatures within 50 K, better than guessing their median and 75% in order). So did an earlier version, whose cases guided its changes. It ran at its own doses, on flat faces, and is fitted to no case, but wasn't built blind to any. Growth counted, self-limited or not, at any temperature that the paper tried, unless one foreign solid stayed favoured. The figures are rev-vdW-DF2's. Its new cases are too few for a pass. Of 6 processes that grew the metal, it grew it in 3, but all of those are just old cases with one more dose. In 6 that grew an oxide or a nitride, it grew no metal, but nothing else either. For 7 precursors, its temperatures of decomposition were a mean 219 K from the published ones (42% of the absolute temperature; +162 K with its sign), or 120 K (23%; +40 K) if their carbon can become graphite, against 85 K for guessing their median. Many of the published ones are only upper bounds, and one is disputed. On the old cases, which are no test of the changes, it grew the metal in 19 of the 24 that did (RPBE in 4, and rev-vdW-DF2 in 2 if every adsorbate crowds every other), and wrongly in 3 of the 11 that didn't. It was off by 78 K (16%; +58 K) in 18 lowest reported temperatures of growth, against 47 K for guessing, and by 267 K (50%; +255 K) in 8 of decomposition, or 126 K (24%; +37 K) with graphite, against 86 K. Temperatures outside 50 to 650 °C count as those ends, and without graphite 9 of the 15 precursors didn't decompose below 650 °C. Most of the processes that grew the metal burn the ligands of Ru, Rh or Ir, and none confirms the model's growth from a chloride, or of a silicide or an aluminide. The model also missed our pass mark on published processes for Co, Cu, Ni, Pt, W and four nitrides, with no silicide or aluminide among them. They were listed beforehand, but the model was then changed after runs on closely related cycles, and a few weren't calculated. In rev-vdW-DF2 it grew the metal in 13 of 15 that did (7 if every adsorbate crowds every other, and 4 in RPBE), though two of those were only a Cu precursor's own decomposition. The count stayed at 13 until more of nitrogen's steps were added, which made it 14, but that came after these results had been seen, so the gain is no test. It grew the metal in just 2 of 12 more that had been set aside as poorer tests. It grew a conducting nitride in 2 of 10 that did, and only from 450 °C. Of 28 that gave an oxide, another nitride or nothing, it wrongly grew the conductor in 11 (4 with that crowding), and nothing in 14. With O₂ or O₃ as the only co-reactant, all 12 processes of Co, Cu, Ni and W really gave oxides, but it gave the metal in 7. It was off by a mean 122 K (23% of the absolute temperature; +89 K with its sign) in 11 lowest reported temperatures of growth, most of all on the nitrides, against 79 K for guessing their median. In 11 temperatures of decomposition, many only bounds and none on Cu or Ni, it was off by 264 K (51%; +264 K), or 135 K (26%; +84 K) with graphite, against 66 K. Those figures count as 650 °C the 2 that didn't grow below that, and the 7 that didn't decompose (1 with graphite)."], "members": [{"member": "Al₃Ti(110)", "note": "None up to 923 K in RPBE. The precursor's carbon has no sink in the model's main runs, so any that stays shuts the face, and limits the growth by assumption. A lack of deposition by the precursor alone, or a window's upper end, is therefore no sign that it's stable. In the other limit, if its carbon can also become graphite with no barrier, which may be too easy, the precursor alone first goes on depositing at 625 °C in rev-vdW-DF2. Only bare C atoms and chains become graphite, so any other fragments can jam the face, and delay that by over 100 K. Near or below the simulated amounts of C* and N*, DFT's layers rebuild the face or react, so their saturation is unsure, and a real face may go on reacting.", "rev-vdW-DF2": 373.0, "r²SCAN+rVV10": 398.0, "optB88-vdW": 373.0}, {"member": "γ-TiAl(110)", "note": "None up to 923 K in RPBE. The precursor's carbon has no sink in the model's main runs, so any that stays shuts the face, and limits the growth by assumption. A lack of deposition by the precursor alone, or a window's upper end, is therefore no sign that it's stable. In the other limit, if its carbon can also become graphite with no barrier, which may be too easy, the precursor alone still stops up to 650 °C in rev-vdW-DF2. Other residues, or fragments that don't reach bare C, can still shut the face, so that is no sign of stability either. Near or below the simulated amounts of C* and N*, DFT's layers rebuild the face or react, so their saturation is unsure, and a real face may go on reacting.", "rev-vdW-DF2": 373.0, "r²SCAN+rVV10": 398.0, "optB88-vdW": 373.0}], "agreement": {"margin": 25.0, "all methods": {"on_each_member's_sign": {"agree": 2, "disagree": 0}, "on_each_pair's_order": {"agree": 0, "disagree": 0, "too_close_to_tell": 1}}, "r²SCAN+rVV10 against rev-vdW-DF2": {"on_each_member's_sign": {"agree": 2, "disagree": 0}, "on_each_pair's_order": {"agree": 0, "disagree": 0, "too_close_to_tell": 1}, "mean_difference": 25.0, "mean_absolute_difference_as_percent_of_the_mean_size": 6.7, "mean_absolute_difference_in_changes_between_members_as_percent_of_their_mean_size": null}, "optB88-vdW against rev-vdW-DF2": {"on_each_member's_sign": {"agree": 2, "disagree": 0}, "on_each_pair's_order": {"agree": 0, "disagree": 0, "too_close_to_tell": 1}, "mean_difference": 0.0, "mean_absolute_difference_as_percent_of_the_mean_size": 0.0, "mean_absolute_difference_in_changes_between_members_as_percent_of_their_mean_size": null}}}, {"quantity": "the width of the film's window of self-limited growth up to 400 °C, in K (25 for each temperature in it)", "methods_and_checks": ["Our own mean-field simulations of thermal ALD on one face of the film, every 25 °C from 50 to 650 °C, with rate constants from plane-wave DFT: rev-vdW-DF2's structures and vibrations, and each functional's single points. Doses are 10 Pa of the precursor for 2 s and 100 Pa of each co-reactant for 10 s. optB88-vdW is close kin to rev-vdW-DF2, and RPBE has no dispersion, which can give a molecule a false barrier to landing. The model has only the film's own surface and buries free carbon only where a quantity says so, so it can miss the decomposition that ends a real window. It assumes that by-products never return, so that an uphill cycle can run, that a dose of Si or B limits itself, and that just one layer of a compound film can react in a cycle, and mixes freely. It also assumes that H and a co-reactant's own species don't crowd the precursor's, though in DFT's layers they do. Many windows rest on that, so a note gives rev-vdW-DF2's value with shared crowding where it differs. Each cycle has its own list of steps, whose choice can change a carbon-bearing precursor's growth hundreds of times, and decide whether there is any. A full layer can jam, since a step's products need their whole size in it, which can give a false lack of growth. Growth can be very sensitive to those sizes: making one residue 7% smaller cut one cycle's a hundredfold, and giving fragments that differ only in H their own sizes, in place of one, moved some onsets by over 200 K, in several functionals alike. Growth counts as the film's where it's near its composition, the precursor doesn't go on depositing with its residues, and no one foreign solid stays favoured, with over one atom a nm² of its foreign elements on the face, through all the doses (in unlimited growth, the precursor's) of the last cycle, or of most of the last ones where they swing. One usually is after some dose, so a real film may be impure. Growth doesn't count as self-limited where a longer dose of the precursor, or of a co-reactant with Al or Zn, was found to raise the deposit steeply, to several layers. All four functionals put every checked deposition from a halide, a carbonyl or RuO4 too far uphill, by about half of its enthalpy's mean size, so a lack of growth, or etching, may be false even where they agree. This model missed our pass mark against published processes (70% of each outcome right, and temperatures within 50 K, better than guessing their median and 75% in order). So did an earlier version, whose cases guided its changes. It ran at its own doses, on flat faces, and is fitted to no case, but wasn't built blind to any. Growth counted, self-limited or not, at any temperature that the paper tried, unless one foreign solid stayed favoured. The figures are rev-vdW-DF2's. Its new cases are too few for a pass. Of 6 processes that grew the metal, it grew it in 3, but all of those are just old cases with one more dose. In 6 that grew an oxide or a nitride, it grew no metal, but nothing else either. For 7 precursors, its temperatures of decomposition were a mean 219 K from the published ones (42% of the absolute temperature; +162 K with its sign), or 120 K (23%; +40 K) if their carbon can become graphite, against 85 K for guessing their median. Many of the published ones are only upper bounds, and one is disputed. On the old cases, which are no test of the changes, it grew the metal in 19 of the 24 that did (RPBE in 4, and rev-vdW-DF2 in 2 if every adsorbate crowds every other), and wrongly in 3 of the 11 that didn't. It was off by 78 K (16%; +58 K) in 18 lowest reported temperatures of growth, against 47 K for guessing, and by 267 K (50%; +255 K) in 8 of decomposition, or 126 K (24%; +37 K) with graphite, against 86 K. Temperatures outside 50 to 650 °C count as those ends, and without graphite 9 of the 15 precursors didn't decompose below 650 °C. Most of the processes that grew the metal burn the ligands of Ru, Rh or Ir, and none confirms the model's growth from a chloride, or of a silicide or an aluminide. The model also missed our pass mark on published processes for Co, Cu, Ni, Pt, W and four nitrides, with no silicide or aluminide among them. They were listed beforehand, but the model was then changed after runs on closely related cycles, and a few weren't calculated. In rev-vdW-DF2 it grew the metal in 13 of 15 that did (7 if every adsorbate crowds every other, and 4 in RPBE), though two of those were only a Cu precursor's own decomposition. The count stayed at 13 until more of nitrogen's steps were added, which made it 14, but that came after these results had been seen, so the gain is no test. It grew the metal in just 2 of 12 more that had been set aside as poorer tests. It grew a conducting nitride in 2 of 10 that did, and only from 450 °C. Of 28 that gave an oxide, another nitride or nothing, it wrongly grew the conductor in 11 (4 with that crowding), and nothing in 14. With O₂ or O₃ as the only co-reactant, all 12 processes of Co, Cu, Ni and W really gave oxides, but it gave the metal in 7. It was off by a mean 122 K (23% of the absolute temperature; +89 K with its sign) in 11 lowest reported temperatures of growth, most of all on the nitrides, against 79 K for guessing their median. In 11 temperatures of decomposition, many only bounds and none on Cu or Ni, it was off by 264 K (51%; +264 K), or 135 K (26%; +84 K) with graphite, against 66 K. Those figures count as 650 °C the 2 that didn't grow below that, and the 7 that didn't decompose (1 with graphite)."], "members": [{"member": "Al₃Ti(110)", "note": "The precursor's carbon has no sink in the model's main runs, so any that stays shuts the face, and limits the growth by assumption. A lack of deposition by the precursor alone, or a window's upper end, is therefore no sign that it's stable. In the other limit, if its carbon can also become graphite with no barrier, which may be too easy, the precursor alone first goes on depositing at 625 °C in rev-vdW-DF2. Only bare C atoms and chains become graphite, so any other fragments can jam the face, and delay that by over 100 K. Near or below the simulated amounts of C* and N*, DFT's layers rebuild the face or react, so their saturation is unsure, and a real face may go on reacting.", "rev-vdW-DF2": 0.0, "r²SCAN+rVV10": 0.0, "optB88-vdW": 0.0, "RPBE": 0.0}, {"member": "γ-TiAl(110)", "note": "The precursor's carbon has no sink in the model's main runs, so any that stays shuts the face, and limits the growth by assumption. A lack of deposition by the precursor alone, or a window's upper end, is therefore no sign that it's stable. In the other limit, if its carbon can also become graphite with no barrier, which may be too easy, the precursor alone still stops up to 650 °C in rev-vdW-DF2. Other residues, or fragments that don't reach bare C, can still shut the face, so that is no sign of stability either. Near or below the simulated amounts of C* and N*, DFT's layers rebuild the face or react, so their saturation is unsure, and a real face may go on reacting.", "rev-vdW-DF2": 0.0, "r²SCAN+rVV10": 0.0, "optB88-vdW": 0.0, "RPBE": 0.0}], "agreement": {"margin": 25.0, "all methods but RPBE": {"on_each_member's_sign": {"agree": 0, "disagree": 0, "too_close_to_tell": 2}, "on_each_pair's_order": {"agree": 0, "disagree": 0, "too_close_to_tell": 1}}, "all methods": {"on_each_member's_sign": {"agree": 0, "disagree": 0, "too_close_to_tell": 2}, "on_each_pair's_order": {"agree": 0, "disagree": 0, "too_close_to_tell": 1}}, "r²SCAN+rVV10 against rev-vdW-DF2": {"on_each_member's_sign": {"agree": 0, "disagree": 0, "too_close_to_tell": 2}, "on_each_pair's_order": {"agree": 0, "disagree": 0, "too_close_to_tell": 1}, "mean_difference": 0.0, "mean_absolute_difference_as_percent_of_the_mean_size": null, "mean_absolute_difference_in_changes_between_members_as_percent_of_their_mean_size": null}, "optB88-vdW against rev-vdW-DF2": {"on_each_member's_sign": {"agree": 0, "disagree": 0, "too_close_to_tell": 2}, "on_each_pair's_order": {"agree": 0, "disagree": 0, "too_close_to_tell": 1}, "mean_difference": 0.0, "mean_absolute_difference_as_percent_of_the_mean_size": null, "mean_absolute_difference_in_changes_between_members_as_percent_of_their_mean_size": null}, "RPBE against rev-vdW-DF2": {"on_each_member's_sign": {"agree": 0, "disagree": 0, "too_close_to_tell": 2}, "on_each_pair's_order": {"agree": 0, "disagree": 0, "too_close_to_tell": 1}, "mean_difference": 0.0, "mean_absolute_difference_as_percent_of_the_mean_size": null, "mean_absolute_difference_in_changes_between_members_as_percent_of_their_mean_size": null}}}]}